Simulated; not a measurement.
{"material": "Pm-3m LaZn(111) on Pmc2₁ AlGaN₂(010) [wurtzite (10-10)]", "family": "metals on semiconductors and insulators", "design": {"substrate": "AlGaN2", "film": "LaZn", "fit": 1}, "method": "One abrupt interface between two stoichiometric slabs in vacuum, at 0 K, with the film strained to the substrate. Indices are on the axes of each space group's standard setting. Each crystal was relaxed beforehand in r²SCAN+rVV10 in VASP. The learned potential PET-MAD ranked its faces and endings, and with D3 chose the arrangement, and but for magnetic metals and some other magnets set the film's thinning and inner displacements and each slab's far face, which DFT holds as they are. r²SCAN+rVV10 in our DFT code (PAW, 480 eV, dipole correction) relaxed up to 6 Å on each side of the interface, and the same atoms of each slab alone, for up to three pairs of endings. The values are those of the pair with the highest work of separation less the cost of its two cuts, which is the potential's less what the bare slabs gain in DFT. Band edges are those of the unstrained bulk crystals in HSE06, plus any spin–orbit shift from r²SCAN in VASP, lined up by the atoms' potentials in each slab's middle, and followed to the interface along any field there.", "check_against_measurements": {"summary": "The barriers were compared with published measurements on 249 pairs, whatever face was measured and with a pair's two barriers related by its measured gap, and were 0.45 eV off for electrons and 0.53 for holes (root mean square), with the largest misses on wide gaps. Their differences between two substrates under one metal beat predicting none, though for electrons only narrowly without the gaps of over 5 eV, but those between two metals on one substrate didn't: they were 0.44 eV off against 0.38, though 70% of those measured at 0.2 eV or more had the right sign. The works were compared with those of 62 pairs, mostly from liquid drops on ceramics or glass and then raised by 28% (the median by which the solid metals' calculated surface energies exceed their liquids' measured surface tensions), and were 0.76 J/m² too high on average, most of all on nitrides, SiC and diamond, and their differences were worse than predicting none (1.04 against 0.54 J/m²). The dipole is unchecked. Where two metals' barriers were calculated to differ by 0.65 eV or more, the measured difference was typically a third of that, so a ranking of metals is the calculation's, and may not hold in real contacts. The 25 electron barriers that were calculated at 0.6 eV or less, with 1.5 eV or more for holes, were 0.5 eV too low on average. About a fifth of the library was added after this comparison: most of its magnets, ordered alloys and semimetals, every crystal of over 24 atoms, and those with Pr, Nd or a noble gas. Eleven electron barriers with those metals, seven of them Cr's, were then 0.77 eV off, or 0.43 without Cr on BN, which was 2.2 eV too low. Three more were stopped unfinished.", "properties": {"electron barrier": {"bar": "missed, with an error in a change of substrate of 0.63 eV, against a bar of 0.40 and 1.31 for predicting no change", "least_change_taken_as_resolved": "0.65 eV"}, "hole barrier": {"bar": "missed, with an error in a change of substrate of 0.80 eV, against a bar of 0.40 and 1.71 for predicting no change", "least_change_taken_as_resolved": "0.8 eV"}}, "failed": {"a barrier's change between two metals on one substrate": "an error of 0.44 eV, against a bar of 0.40 and 0.38 for predicting no change", "work of separation": "an error in a change of 1.04 J/m², against a bar of 0.45 and 0.54 for predicting no change"}}, "known_limit": "Against measurements of liquid metals on crystals with a gap, this method's works of separation did worse than predicting no change. They are those of ideal, clean faces, and can be many times the measured ones, above all on diamond, SiC and nitrides.", "warnings": ["Under this face, AlGaN₂'s ordered cell has planes with unlike shares of Ga and Al, where a random alloy's are alike. So its bare levels and the values belong to this ordering and ending, and needn't be the alloy's.", "AlGaN₂ is a small ordered cell, which stands for a crystal whose mixed atoms are usually disordered. Its gap and band edges may differ from a random one's by a few tenths of an eV.", "Nothing tests how far the two crystals would react in time, or whether this interface could be grown. Other faces, endings or oxygen contents can give very different values."], "caution": "Some of these results are doubtful; see the notes after them.", "substrate": {"formula": "AlGaN2", "space_group": "Pmc2_1", "lattice_lengths_A": [3.141, 5.435, 5.088], "face": "(010)", "cells_in_the_ending": 1, "outer_planes_before_relaxing": "GaN, AlN at 0.9 Å, AlN at 2.7 Å", "on_the_relaxed_bare_face": "each element's outermost atom lies at a depth of 0.0 Å for N, 0.2 Å for Ga and 0.8 Å for Al", "hse06_gap_eV": 4.39, "r2scan_rvv10_gap_without_spin_orbit_coupling_eV": 3.55, "spin_orbit_coupling_included": true, "bare_ionisation_energy_eV": 6.84, "bare_electron_affinity_eV": 2.45}, "film": {"formula": "LaZn", "space_group": "Pm-3m", "lattice_lengths_A": [3.736, 3.736, 3.736], "face": "(111)", "cells_in_the_ending": 1, "outer_planes_before_relaxing": "Zn, La at 1.1 Å, Zn at 2.2 Å", "on_the_relaxed_bare_face": "each element's outermost atom lies at a depth of 0.0 Å for Zn and 0.6 Å for La", "note": "The lattice lengths are the unstrained crystal's, and the bare levels the strained film's.", "bare_work_function_eV": 3.43}, "fit": "2 cells of LaZn(111) on 3 of AlGaN₂(010), with [10-1] along [001], in 47.9 Å² and 120 atoms; the film is strained by +3.0% and −3.7% in the plane and +0.4% along its normal", "values": {"electron_barrier_eV": 2.02, "hole_barrier_eV": 2.37, "work_of_separation_J_per_m2": 2.41, "shortest_distance_across_A": 2.29, "interface_dipole_eV": -1.04}, "standard_errors": {}, "definitions": {"electron_barrier_eV": "The substrate's conduction edge less the Fermi level.", "hole_barrier_eV": "The Fermi level less the substrate's valence edge.", "work_of_separation_J_per_m2": "The energy to part the interface into two relaxed slabs, with the film still strained.", "shortest_distance_across_A": "The shortest distance between an atom of the substrate and one of the film.", "interface_dipole_eV": "How far joining raises the film's levels against the substrate's, from where a common vacuum level puts them."}, "search": ["the learned potential PET-MAD, with D3's dispersion, relaxed 32 placings of 2 pairs of endings, and has a work of separation of 2.36 J/m² for this one", "AlGaN₂ ends, before relaxing and in one cell of its face, in GaN, AlN at 0.9 Å, AlN at 2.7 Å", "LaZn ends, before relaxing and in one cell of its face, in Zn, La at 1.1 Å, Zn at 2.2 Å", "AlGaN₂'s indices are on its ordered cell's axes, and its (010) is the (10-10) face of its parent wurtzite"], "other_endings": ["in the same DFT with LaZn ending in La, Zn at 1.1 Å, La at 2.2 Å, which ranks 0.22 J/m² behind: electron barrier 1.84 eV, hole barrier 2.55 eV, dipole −1.78 eV and work of separation 2.18 J/m², with a bare work function of 2.51 eV for LaZn and La–N nearest across (its joined cell's furthest atom, of La, moved 1.42 Å; less sure, for a rearranged joined cell and a slab that may have changed form)"], "bonding": "shortest distance across 2.29 Å (La–N, the film's atom first); contacts within 1.17 times their covalent radii and 0.7 Å of both atoms' shortest: La–N 6.3 per nm² at 2.29–2.70 Å, Zn–Ga 4.2 per nm² at 2.64–2.71 Å, La–Al 2.1 per nm² at 2.96 Å", "structure": {"cell_A": [[0.0, 5.088, 0.0], [-9.424, 0.0, 0.0], [0.0, 0.0, 48.0]], "symbols": "Ga N Al N N Al N Ga Ga N Al N N Al N Ga Ga N Al N N Al N Ga Ga N Al N N Al N Ga Ga N Al N N Al N Ga Ga N Al N N Al N Ga Ga N Al N N Al N Ga Ga N Al N N Al N Ga Ga N Al N N Al N Ga Ga N Al N N Al N Ga Ga N Al N N Al N Ga Ga N Al N N Al N Ga La Zn La Zn La Zn La Zn La Zn La Zn La Zn La Zn La Zn La Zn La Zn La Zn", "substrate_atoms": 96, "positions_from_the_learned_potential_A": [[-6.28, 0.17, 7.62], [-6.28, 1.96, 7.41], [-4.71, 2.53, 8.17], [-4.71, 4.42, 8.28], [-4.71, 1.89, 10.02], [-4.71, 0.01, 10.1], [-6.28, 4.5, 10.92], [-6.28, 2.53, 10.94], [-6.28, 0.0, 12.78], [-6.28, 1.96, 12.81], [-4.71, 2.54, 13.68], [-4.71, 4.43, 13.72], [-4.71, 1.89, 15.45], [-4.71, 0.0, 15.49], [-6.28, 4.51, 16.36], [-6.28, 2.55, 16.39], [-6.28, 0.0, 18.22], [-6.28, 1.96, 18.25], [-4.71, 2.54, 19.12], [-4.71, 4.43, 19.16], [-4.71, 1.89, 20.88], [-4.71, 0.0, 20.92], [-6.28, 4.51, 21.79], [-6.28, 2.55, 21.82], [-6.28, 0.01, 23.64], [-6.29, 1.97, 23.7], [-4.71, 2.56, 24.55], [-4.71, 4.45, 24.58], [-4.71, 1.91, 26.32], [-4.71, 0.02, 26.36], [-6.32, 4.53, 27.15], [-6.23, 2.57, 27.35], [-3.14, 0.17, 7.62], [-3.14, 1.96, 7.41], [-1.57, 2.53, 8.17], [-1.57, 4.42, 8.28], [-1.57, 1.89, 10.02], [-1.57, 0.01, 10.1], [-3.14, 4.5, 10.92], [-3.14, 2.53, 10.94], [-3.14, 0.0, 12.78], [-3.14, 1.96, 12.81], [-1.57, 2.54, 13.68], [-1.57, 4.43, 13.72], [-1.57, 1.89, 15.45], [-1.57, 0.0, 15.49], [-3.14, 4.51, 16.36], [-3.14, 2.55, 16.39], [-3.14, 0.0, 18.22], [-3.14, 1.96, 18.25], [-1.57, 2.54, 19.12], [-1.57, 4.43, 19.16], [-1.57, 1.89, 20.88], [-1.57, 0.0, 20.92], [-3.14, 4.51, 21.79], [-3.14, 2.55, 21.82], [-3.15, 0.01, 23.63], [-3.14, 1.97, 23.69], [-1.57, 2.55, 24.56], [-1.56, 4.44, 24.53], [-1.56, 1.9, 26.36], [-1.53, 0.02, 26.24], [-3.1, 4.52, 27.17], [-3.18, 2.54, 27.32], [-0.0, 0.17, 7.62], [-9.42, 1.96, 7.41], [-7.85, 2.53, 8.17], [-7.85, 4.42, 8.28], [-7.85, 1.89, 10.02], [-7.85, 0.01, 10.1], [-0.0, 4.5, 10.92], [-0.0, 2.53, 10.94], [0.0, 0.0, 12.78], [0.0, 1.96, 12.81], [-7.85, 2.54, 13.68], [-7.85, 4.43, 13.72], [-7.85, 1.89, 15.45], [-7.85, 0.0, 15.49], [0.0, 4.51, 16.36], [0.0, 2.55, 16.39], [0.0, 0.0, 18.22], [0.0, 1.96, 18.25], [-7.85, 2.54, 19.12], [-7.85, 4.43, 19.16], [-7.85, 1.89, 20.88], [-7.85, 0.0, 20.92], [0.0, 4.51, 21.79], [0.0, 2.55, 21.82], [-9.42, 0.01, 23.61], [-9.42, 1.96, 23.7], [-7.85, 2.55, 24.58], [-7.87, 4.44, 24.55], [-7.86, 1.9, 26.41], [-7.91, 0.01, 26.27], [-0.02, 4.56, 27.29], [-0.01, 2.58, 27.39], [-8.64, 1.07, 40.59], [-5.53, 1.08, 39.69], [-7.18, 3.63, 38.58], [-8.78, 1.09, 37.54], [-5.67, 1.1, 36.45], [-7.29, 3.64, 35.41], [-8.86, 1.1, 34.32], [-5.84, 0.69, 33.09], [-7.31, 3.08, 32.16], [-9.3, 0.27, 31.46], [-7.21, 0.07, 29.18], [-0.17, 2.44, 30.15], [-3.92, 3.62, 40.59], [-0.82, 3.62, 39.69], [-2.47, 1.09, 38.58], [-4.07, 3.64, 37.54], [-0.96, 3.64, 36.45], [-2.57, 1.1, 35.41], [-4.14, 3.64, 34.32], [-1.08, 3.89, 33.14], [-2.84, 1.67, 32.12], [-4.59, 4.41, 31.16], [-1.94, 4.85, 29.15], [-4.81, 2.25, 29.69]], "relaxed_positions_A": [[-6.28, 0.17, 7.62], [-6.28, 1.96, 7.41], [-4.71, 2.53, 8.17], [-4.71, 4.42, 8.28], [-4.71, 1.89, 10.02], [-4.71, 0.01, 10.1], [-6.28, 4.5, 10.92], [-6.28, 2.53, 10.94], [-6.28, 0.0, 12.78], [-6.28, 1.96, 12.81], [-4.71, 2.54, 13.68], [-4.71, 4.43, 13.72], [-4.71, 1.89, 15.45], [-4.71, 0.0, 15.49], [-6.28, 4.51, 16.36], [-6.28, 2.55, 16.39], [-6.28, 0.0, 18.22], [-6.28, 1.96, 18.25], [-4.71, 2.54, 19.12], [-4.71, 4.43, 19.16], [-4.71, 1.89, 20.88], [-4.71, 0.0, 20.92], [-6.28, 4.51, 21.79], [-6.28, 2.55, 21.82], [-6.28, 0.0, 23.65], [-6.29, 1.96, 23.69], [-4.71, 2.55, 24.56], [-4.71, 4.44, 24.59], [-4.71, 1.89, 26.31], [-4.7, -0.01, 26.38], [-6.32, 4.51, 27.16], [-6.24, 2.54, 27.35], [-3.14, 0.17, 7.62], [-3.14, 1.96, 7.41], [-1.57, 2.53, 8.17], [-1.57, 4.42, 8.28], [-1.57, 1.89, 10.02], [-1.57, 0.01, 10.1], [-3.14, 4.5, 10.92], [-3.14, 2.53, 10.94], [-3.14, 0.0, 12.78], [-3.14, 1.96, 12.81], [-1.57, 2.54, 13.68], [-1.57, 4.43, 13.72], [-1.57, 1.89, 15.45], [-1.57, 0.0, 15.49], [-3.14, 4.51, 16.36], [-3.14, 2.55, 16.39], [-3.14, 0.0, 18.22], [-3.14, 1.96, 18.25], [-1.57, 2.54, 19.12], [-1.57, 4.43, 19.16], [-1.57, 1.89, 20.88], [-1.57, 0.0, 20.92], [-3.14, 4.51, 21.79], [-3.14, 2.55, 21.82], [-3.15, 0.01, 23.64], [-3.14, 1.96, 23.68], [-1.57, 2.54, 24.57], [-1.56, 4.43, 24.53], [-1.56, 1.88, 26.36], [-1.53, -0.0, 26.25], [-3.09, 4.49, 27.18], [-3.17, 2.51, 27.32], [-0.0, 0.17, 7.62], [-9.42, 1.96, 7.41], [-7.85, 2.53, 8.17], [-7.85, 4.42, 8.28], [-7.85, 1.89, 10.02], [-7.85, 0.01, 10.1], [-0.0, 4.5, 10.92], [-0.0, 2.53, 10.94], [0.0, 0.0, 12.78], [0.0, 1.96, 12.81], [-7.85, 2.54, 13.68], [-7.85, 4.43, 13.72], [-7.85, 1.89, 15.45], [-7.85, 0.0, 15.49], [0.0, 4.51, 16.36], [0.0, 2.55, 16.39], [0.0, 0.0, 18.22], [0.0, 1.96, 18.25], [-7.85, 2.54, 19.12], [-7.85, 4.43, 19.16], [-7.85, 1.89, 20.88], [-7.85, 0.0, 20.92], [0.0, 4.51, 21.79], [0.0, 2.55, 21.82], [-9.42, 0.01, 23.62], [-9.42, 1.96, 23.69], [-7.85, 2.54, 24.59], [-7.87, 4.43, 24.55], [-7.86, 1.89, 26.39], [-7.91, -0.01, 26.3], [-0.02, 4.53, 27.27], [-0.0, 2.56, 27.4], [-8.61, 1.19, 40.66], [-5.51, 1.2, 39.75], [-7.15, 3.75, 38.65], [-8.76, 1.21, 37.61], [-5.64, 1.21, 36.51], [-7.26, 3.76, 35.47], [-8.83, 1.22, 34.39], [-5.8, 0.81, 33.06], [-7.36, 3.26, 32.25], [-9.35, 0.38, 31.5], [-7.11, -0.04, 29.24], [-0.01, 2.36, 30.03], [-3.9, 3.73, 40.66], [-0.8, 3.74, 39.75], [-2.44, 1.2, 38.65], [-4.04, 3.76, 37.61], [-0.93, 3.76, 36.51], [-2.55, 1.22, 35.47], [-4.12, 3.76, 34.39], [-1.11, 4.02, 33.2], [-2.85, 1.7, 32.06], [-4.6, 4.43, 31.22], [-1.93, 4.78, 29.17], [-4.84, 2.34, 29.67]], "largest_force_eV_per_A": 0.032}, "notes_on_the_results": {"warnings": ["The joined cell has rearranged, moving an atom of Zn in LaZn by 2.8 Å, and another search could end elsewhere.", "In the joined cell, through much of the slab of LaZn, some distances between neighbours have changed by about 0.4 Å beyond any strain, so it may no longer have the structure that is named."]}, "run_times": ["structure search with the learned potential PET-MAD and D3 (120 atoms): 320 s on 16 vCPUs (AMD EPYC).", "r²SCAN+rVV10 potentials and edges of a bulk crystal in our DFT code (8 atoms): 5 s on 16 vCPUs (AMD EPYC).", "HSE06 band edges of a bulk crystal in our DFT code (8 atoms): 7 s on 16 vCPUs (AMD EPYC).", "r²SCAN+rVV10 relaxation of a slab in our DFT code, 5 runs (24 to 120 atoms): 47 to 411 s each on 16 vCPUs (AMD EPYC, Intel Xeon).", "r²SCAN+rVV10 single point of a slab in our DFT code, 5 runs (24 to 120 atoms): 25 to 285 s each on 16 vCPUs (AMD EPYC, Intel Xeon)."]}